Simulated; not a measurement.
{"material": "amorphous Ge₃₉Sb₁₉S₃₅.₃Se₆.₇", "family": "chalcogenide glasses", "design": {"Ge": 39, "As": 0, "Sb": 19, "Si": 0, "Ga": 0, "chalcogens": {"S": 84, "Se": 16}}, "nominal_atomic_percent": {"Ge": 39, "Sb": 19, "S": 35.28, "Se": 6.72}, "method": "One small cell of this glass, which a learned potential quenched from the melt. r²SCAN-D3 in the DFT code relaxed the atoms without spin, in a cell whose volume the potential had set, and HSE06 was run on the result. A gap lies between a cell's highest filled and lowest empty levels at Γ. The gap without tail states leaves about four orbitals per hundred atoms out of each band. The formation energy is from the elements' crystals, with no correction. The quench is many orders of magnitude faster than any real melt's, and the glass has no hydrogen or pores, so a deposited film may be denser or lighter. This composition may crystallise or unmix when it is really melted. In tests r²SCAN-D3 lowered the potential's resting cells by 20 to 75 meV/atom, so the potential's structures are approximate.", "check_against_measurements": "None of these values has been checked against measurements.", "atoms_in_the_cell": {"Ge": 32, "S": 29, "Sb": 16, "Se": 5}, "shows_crystalline_order": false, "formation_energy_ev_per_atom": -0.095, "r2scan_gap_ev": 0.664, "r2scan_gap_without_tail_states_ev": 1.455, "hse06_gap_ev": 0.967, "hse06_gap_without_tail_states_ev": 1.8, "relaxation": {"converged": true, "steps": 33, "energy_change_ev": -3.445, "largest_force_left_ev_per_angstrom": 0.029}, "structure_from_the_learned_potential": {"cubic_cell_side_angstrom": 12.978, "positions_angstrom": {"Ge": [[8.297, 7.758, 8.153], [0.167, 10.851, 0.125], [1.576, 12.739, 1.017], [8.186, 10.891, 9.411], [5.919, 6.272, 11.468], [1.5, 4.1, 0.136], [1.359, 9.455, 11.374], [9.135, 7.359, 3.1], [10.493, 7.29, 5.891], [11.08, 10.218, 3.338], [6.798, 11.676, 7.207], [10.844, 11.548, 12.299], [5.256, 8.748, 1.886], [1.991, 1.206, 9.194], [1.724, 7.621, 7.92], [8.989, 0.015, 2.104], [8.286, 7.524, 0.706], [10.213, 3.891, 0.402], [12.253, 2.928, 12.343], [5.451, 6.091, 2.342], [9.662, 2.422, 9.522], [1.473, 3.735, 6.61], [9.808, 5.384, 11.416], [11.147, 0.858, 2.963], [2.766, 0.594, 6.857], [6.198, 8.203, 5.271], [2.797, 6.641, 10.798], [1.453, 10.085, 7.882], [5.396, 10.929, 11.59], [7.698, 5.142, 10.109], [12.909, 1.601, 1.429], [0.275, 5.409, 2.905]], "S": [[8.361, 8.886, 6.203], [7.474, 2.901, 10.087], [2.263, 10.855, 9.828], [10.5, 7.423, 8.31], [9.979, 7.482, 12.199], [5.447, 12.275, 0.682], [7.202, 6.268, 3.935], [1.243, 3.262, 2.443], [3.755, 7.19, 8.805], [7.421, 5.728, 7.925], [1.306, 1.768, 5.545], [9.402, 11.034, 0.994], [3.192, 8.398, 12.218], [12.726, 0.732, 9.3], [12.296, 12.162, 3.907], [3.102, 4.903, 5.598], [12.741, 5.179, 6.256], [12.069, 9.046, 5.489], [6.572, 9.7, 3.535], [5.755, 0.472, 8.182], [2.498, 0.861, 12.229], [7.27, 8.815, 9.78], [7.086, 2.862, 2.797], [7.251, 12.147, 11.022], [10.333, 10.527, 10.36], [4.989, 10.222, 7.079], [7.03, 5.58, 0.505], [1.87, 3.55, 8.781], [6.703, 9.112, 0.127]], "Sb": [[10.774, 2.8, 4.732], [10.555, 4.979, 2.815], [3.682, 11.27, 2.104], [4.791, 0.258, 4.102], [4.765, 1.68, 12.809], [11.744, 10.32, 7.682], [11.844, 4.346, 9.978], [3.028, 11.058, 5.881], [1.461, 6.702, 5.26], [5.009, 2.098, 6.569], [11.903, 0.207, 7.061], [0.195, 7.158, 10.142], [8.385, 1.921, 0.324], [7.545, 12.448, 4.492], [4.603, 2.807, 2.558], [7.923, 2.287, 5.094]], "Se": [[0.702, 6.302, 0.712], [9.426, 0.768, 7.761], [10.334, 0.943, 11.643], [4.041, 4.716, 11.62], [12.795, 9.227, 1.831]]}}, "structure_relaxed_by_dft": {"cubic_cell_side_angstrom": 12.978, "positions_angstrom": {"Ge": [[8.291, 7.433, 8.316], [0.393, 10.738, 0.195], [1.857, 12.602, 1.055], [8.59, 10.676, 9.555], [5.762, 6.439, 11.581], [1.49, 3.904, 12.336], [1.328, 9.444, 11.212], [8.595, 7.904, 3.255], [10.298, 7.252, 5.84], [11.336, 10.249, 3.409], [4.704, 11.009, 8.876], [11.046, 11.393, 12.441], [5.083, 8.684, 1.912], [1.714, 1.65, 9.085], [1.815, 7.93, 7.754], [9.411, 0.026, 2.227], [8.173, 7.47, 0.779], [10.232, 3.74, 0.551], [11.973, 2.586, 12.194], [5.271, 5.979, 2.43], [9.423, 2.16, 9.685], [1.667, 4.164, 6.225], [9.616, 5.152, 11.583], [11.575, 0.928, 2.961], [2.523, 1.003, 6.805], [6.092, 7.98, 5.338], [2.839, 6.827, 10.54], [1.188, 10.326, 7.784], [5.676, 10.96, 11.801], [7.412, 4.906, 10.4], [0.233, 1.524, 1.196], [0.439, 5.642, 2.151]], "S": [[8.172, 8.618, 6.395], [7.31, 2.648, 10.271], [2.102, 11.109, 9.715], [10.492, 7.154, 8.213], [9.845, 7.288, 12.295], [5.679, 12.236, 1.126], [7.096, 6.185, 3.989], [1.517, 3.334, 1.745], [3.864, 7.608, 8.687], [7.375, 5.429, 8.159], [1.5, 2.214, 5.162], [9.547, 11.027, 1.126], [3.106, 8.405, 12.161], [12.488, 0.919, 8.853], [12.771, 12.173, 3.744], [3.417, 5.326, 5.439], [0.039, 5.58, 5.551], [11.982, 9.021, 5.563], [6.72, 9.441, 3.513], [5.216, 0.272, 8.871], [2.942, 0.671, 12.309], [7.474, 8.586, 9.976], [7.468, 3.093, 2.759], [7.632, 11.922, 11.263], [10.744, 10.179, 10.663], [4.537, 10.673, 6.575], [6.799, 5.588, 0.61], [1.72, 3.942, 8.415], [6.542, 9.014, 0.147]], "Sb": [[11.118, 2.957, 4.639], [10.764, 5.084, 2.722], [3.858, 11.271, 2.526], [5.393, 0.238, 4.446], [5.048, 1.534, 0.212], [11.506, 10.421, 7.633], [11.361, 4.036, 9.89], [2.381, 11.512, 5.741], [1.85, 7.226, 5.163], [5.068, 1.725, 6.94], [11.418, 0.273, 6.759], [0.304, 7.24, 9.878], [8.358, 1.839, 0.644], [8.233, 12.639, 4.611], [4.971, 2.757, 2.935], [8.287, 2.476, 5.104]], "Se": [[0.135, 5.892, 12.678], [9.014, 0.766, 7.811], [10.384, 0.742, 11.699], [3.828, 4.738, 11.313], [0.084, 9.12, 1.924]]}}, "run_times": ["a learned potential's quench at 0.5 K/ps in LAMMPS, 4 melts to a run, 4 runs (400 atoms): 7,958 to 8,165 s each on 4 vCPUs (AMD EPYC).", "a learned potential's quench of 6 small cells in LAMMPS (82 atoms): 284 s on 4 vCPUs (AMD EPYC).", "r²SCAN-D3 relaxation, 6 runs (78 to 83 atoms): 73 to 375 s each on 16 vCPUs (Intel Xeon).", "r²SCAN-D3 single point, 6 runs (78 to 83 atoms): 11 to 33 s each on 16 vCPUs (Intel Xeon).", "HSE06 single point, 6 runs (78 to 83 atoms): 31 to 81 s each on 16 vCPUs (Intel Xeon)."]}